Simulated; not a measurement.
{"material": "P4/nmm WO₃(001) on I-42d ZnGeP₂(100)", "family": "junctions of semiconductors and insulators", "design": {"substrate": "ZnGeP2", "film": "WO3", "fit": 1}, "method": "One abrupt interface between two stoichiometric slabs in vacuum, at 0 K, with the film strained to the substrate. Indices are on the axes of each space group's standard setting. Each crystal was relaxed beforehand in r²SCAN+rVV10 in VASP. The learned potential PET-MAD ranked its faces and endings, and with D3 chose the arrangement, and but for magnetic metals and some other magnets set the film's thinning and inner displacements and each slab's far face, which DFT holds as they are. r²SCAN+rVV10 in our DFT code (PAW, 480 eV, dipole correction) relaxed up to 6 Å on each side of the interface, and the same atoms of each slab alone, for up to three pairs of endings. The values are those of the pair with the highest work of separation less the cost of its two cuts, which is the potential's less what the bare slabs gain in DFT. Band edges are those of the unstrained bulk crystals in HSE06, plus any spin–orbit shift from r²SCAN in VASP, lined up by the atoms' potentials in each slab's middle, and followed to the interface along any field there.", "check_against_measurements": {"summary": "The valence offsets were compared with published measurements on 103 pairs, whatever face was measured, and the conduction offsets on 40, many of them derived from measured gaps. They were 0.91 and 0.93 eV off (root mean square). Half of the valence offsets were within 0.38 eV, but 19 missed by over 1 eV, and the worst by 3.9 eV. Sorted afterwards, those with a face that is said to be made neutral by a partly filled plane, or with a warning of a field, did no better than predicting no change, and those with a gap of over 6 eV were about 1.2 eV off. The work and the dipole are unchecked. About a fifth of the library was added after this comparison: most of its magnets, ordered alloys and semimetals, every crystal of over 24 atoms, and those with Pr, Nd or a noble gas.", "properties": {"valence offset": {"bar": "missed, with a mean error in a change of 0.92 eV, against a bar of 0.35 and 1.76 for predicting no change", "least_change_taken_as_resolved": "0.95 eV"}, "conduction offset": {"bar": "missed, with a mean error in a change of 0.70 eV, against a bar of 0.35 and 1.42 for predicting no change", "least_change_taken_as_resolved": "0.95 eV"}}}, "warnings": ["Nothing tests how far the two crystals would react in time, or whether this interface could be grown. Other faces, endings or oxygen contents can give very different values."], "caution": "Some of these results are doubtful; see the notes after them.", "substrate": {"formula": "ZnGeP2", "space_group": "I-42d", "lattice_lengths_A": [5.432, 5.432, 10.681], "face": "(100)", "cells_in_the_ending": 1, "outer_planes_before_relaxing": "P₂, Zn₂Ge₂ at 1.4 Å, P₄ at 2.7 Å (the cut goes through a plane of P₄, and leaves it partly filled, with P₂)", "on_the_relaxed_bare_face": "each element's outermost atom lies at a depth of 0.0 Å for P, 1.4 Å for Ge and 1.6 Å for Zn", "hse06_gap_eV": 1.87, "r2scan_rvv10_gap_without_spin_orbit_coupling_eV": 1.39, "spin_orbit_coupling_included": true, "bare_ionisation_energy_eV": 5.61, "bare_electron_affinity_eV": 3.74}, "film": {"formula": "WO3", "space_group": "P4/nmm", "lattice_lengths_A": [5.302, 5.302, 3.92], "face": "(001)", "cells_in_the_ending": 1, "outer_planes_before_relaxing": "O, WO₄ at 2.0 Å, W at 2.3 Å (the cut goes through a plane of O₂, and leaves it partly filled, with O)", "on_the_relaxed_bare_face": "each element's outermost atom lies at a depth of 0.0 Å for O and 1.7 Å for W", "note": "The lattice lengths are the unstrained crystal's, and the bare levels the strained film's.", "hse06_gap_eV": 1.66, "r2scan_rvv10_gap_without_spin_orbit_coupling_eV": 0.94, "spin_orbit_coupling_included": true, "bare_ionisation_energy_eV": 8.48, "bare_electron_affinity_eV": 6.82}, "fit": "2 cells of WO₃(001) on 1 of ZnGeP₂(100), with [100] along [010], in 58.0 Å² and 168 atoms; the film is strained by +2.5% and +0.7% in the plane and −1.4% along its normal", "values": {"valence_offset_eV": -1.02, "conduction_offset_eV": -1.23, "work_of_separation_J_per_m2": 0.71, "shortest_distance_across_A": 1.54, "interface_dipole_eV": 1.85, "alignment": "staggered (type II), with the lower conduction edge in WO₃ and the higher valence edge in ZnGeP₂"}, "standard_errors": {}, "definitions": {"valence_offset_eV": "The film's valence edge less the substrate's.", "conduction_offset_eV": "The film's conduction edge less the substrate's.", "work_of_separation_J_per_m2": "The energy to part the interface into two relaxed slabs, with the film still strained.", "shortest_distance_across_A": "The shortest distance between an atom of the substrate and one of the film.", "interface_dipole_eV": "How far joining raises the film's levels against the substrate's, from where a common vacuum level puts them."}, "search": ["the learned potential PET-MAD, with D3's dispersion, relaxed 32 placings of 2 pairs of endings, and has a work of separation of 0.93 J/m² for this one", "ZnGeP₂ ends, before relaxing and in one cell of its face, in P₂, Zn₂Ge₂ at 1.4 Å, P₄ at 2.7 Å (the cut goes through a plane of P₄, and leaves it partly filled, with P₂)", "WO₃ ends, before relaxing and in one cell of its face, in O, WO₄ at 2.0 Å, W at 2.3 Å (the cut goes through a plane of O₂, and leaves it partly filled, with O)"], "other_endings": ["in the same DFT with ZnGeP₂ ending in ZnGe, P₄ at 1.4 Å, Zn₂Ge₂ at 2.7 Å (the cut goes through a plane of Zn₂Ge₂, and leaves it partly filled, with ZnGe), which ranks 0.36 J/m² behind: valence offset −2.13 eV, conduction offset −2.33 eV, dipole +1.43 eV and work of separation 0.45 J/m², with a bare ionisation energy of 4.92 eV for ZnGeP₂ and O–Ge nearest across (its joined cell's furthest atom, of Ge, moved 0.81 Å; less sure, for a field in a slab and charge in r²SCAN's own bands)"], "bonding": "shortest distance across 1.54 Å (O–P, the film's atom first); contacts within 1.17 times their covalent radii and 0.7 Å of both atoms' shortest: O–P 1.7 per nm² at 1.54 Å, O–Zn 1.7 per nm² at 1.95 Å, W–P 1.7 per nm² at 2.85 Å", "structure": {"cell_A": [[5.432, 0.0, 0.0], [0.0, 10.681, 0.0], [0.0, 0.0, 64.0]], "symbols": "P P Zn Zn Ge Ge P P P P Zn Zn Ge Ge P P P P Zn Zn Ge Ge P P P P Zn Zn Ge Ge P P P P Zn Zn Ge Ge P P P P Zn Zn Ge Ge P P P P Zn Zn Ge Ge P P P P Zn Zn Ge Ge P P P P Zn Zn Ge Ge P P O W O O O O W O O W O O O O W O O W O O O O W O O W O O O O W O O W O O O O W O O W O O O O W O O W O O O O W O O W O O O O W O O W O O O O W O O W O O O O W O O W O O O O W O O W O O O O W O", "substrate_atoms": 72, "positions_from_the_learned_potential_A": [[0.94, 2.16, 7.77], [4.78, 3.75, 7.87], [2.17, 7.3, 9.5], [0.29, 0.52, 9.3], [2.77, 2.9, 9.19], [0.44, 5.46, 9.23], [1.47, 4.04, 10.74], [4.15, 6.57, 10.47], [3.93, 1.32, 10.49], [1.31, 9.34, 10.41], [5.41, 2.62, 11.86], [2.79, 5.4, 12.01], [5.35, 8.05, 11.82], [2.68, 10.64, 11.86], [4.05, 9.35, 13.22], [1.36, 1.3, 13.24], [1.3, 6.75, 13.24], [4.11, 3.99, 13.29], [2.72, 8.01, 14.6], [0.0, 0.0, 14.6], [2.72, 2.67, 14.6], [0.0, 5.34, 14.6], [1.36, 4.01, 15.94], [4.1, 6.68, 15.96], [4.05, 1.34, 15.96], [1.36, 9.35, 15.98], [0.0, 2.67, 17.32], [2.72, 5.34, 17.32], [0.0, 8.01, 17.32], [2.72, 0.0, 17.32], [4.07, 9.35, 18.65], [1.38, 1.34, 18.68], [1.34, 6.68, 18.68], [4.07, 4.01, 18.7], [2.72, 8.01, 20.03], [0.0, 0.0, 20.03], [2.72, 2.67, 20.03], [0.0, 5.34, 20.03], [1.36, 4.01, 21.37], [4.1, 6.68, 21.39], [4.05, 1.34, 21.39], [1.36, 9.35, 21.42], [0.0, 2.67, 22.75], [2.72, 5.34, 22.75], [0.0, 8.01, 22.75], [2.72, 0.0, 22.75], [4.07, 9.35, 24.09], [1.38, 1.34, 24.11], [1.34, 6.68, 24.11], [4.07, 4.01, 24.13], [2.72, 8.01, 25.47], [0.0, 0.0, 25.47], [2.72, 2.67, 25.47], [0.0, 5.34, 25.47], [1.32, 3.98, 26.77], [4.13, 6.75, 26.83], [4.07, 1.3, 26.84], [1.4, 9.36, 26.87], [0.04, 2.6, 28.2], [2.6, 5.41, 28.02], [0.06, 8.08, 28.24], [2.79, 10.63, 28.24], [4.2, 9.4, 29.73], [1.46, 1.25, 29.58], [1.23, 6.58, 29.56], [3.96, 4.05, 29.26], [3.11, 7.49, 30.52], [0.1, 0.24, 31.21], [2.71, 2.81, 30.74], [4.83, 5.61, 30.75], [0.6, 3.81, 31.74], [4.48, 2.18, 32.24], [4.04, 1.99, 56.23], [4.18, 1.99, 54.55], [2.66, 3.34, 54.3], [0.01, 3.36, 54.34], [0.01, 0.62, 54.35], [2.66, 0.64, 54.29], [1.44, 4.66, 53.94], [4.07, 1.99, 52.28], [1.36, 4.66, 52.22], [4.07, 1.99, 50.51], [2.71, 3.32, 50.3], [5.43, 3.32, 50.31], [5.42, 0.65, 50.3], [2.71, 0.65, 50.3], [1.35, 4.66, 50.1], [4.07, 1.99, 48.41], [1.35, 4.66, 48.33], [4.07, 1.99, 46.64], [2.71, 3.32, 46.44], [5.43, 3.32, 46.44], [5.42, 0.65, 46.44], [2.71, 0.65, 46.44], [1.35, 4.66, 46.24], [4.07, 1.99, 44.54], [1.35, 4.66, 44.47], [4.07, 1.99, 42.78], [2.71, 3.32, 42.58], [5.43, 3.32, 42.58], [5.42, 0.65, 42.57], [2.71, 0.65, 42.58], [1.35, 4.66, 42.37], [4.07, 1.99, 40.68], [1.35, 4.66, 40.61], [4.07, 1.99, 38.91], [2.71, 3.32, 38.71], [5.43, 3.32, 38.71], [5.42, 0.65, 38.71], [2.71, 0.65, 38.71], [1.35, 4.65, 38.68], [4.01, 1.9, 36.78], [1.38, 4.75, 36.73], [4.17, 1.98, 35.05], [2.74, 3.34, 34.88], [0.0, 3.32, 34.96], [0.01, 0.66, 34.79], [2.74, 0.66, 34.6], [1.47, 4.66, 34.93], [1.28, 4.44, 32.97], [4.04, 7.33, 56.23], [4.18, 7.33, 54.55], [2.66, 8.68, 54.3], [0.01, 8.7, 54.34], [0.01, 5.96, 54.35], [2.66, 5.98, 54.29], [1.44, 10.0, 53.94], [4.07, 7.33, 52.28], [1.36, 10.0, 52.22], [4.07, 7.33, 50.51], [2.71, 8.67, 50.3], [5.43, 8.66, 50.31], [5.42, 5.99, 50.3], [2.71, 6.0, 50.3], [1.35, 10.0, 50.1], [4.07, 7.33, 48.41], [1.35, 10.0, 48.33], [4.07, 7.33, 46.64], [2.71, 8.67, 46.44], [5.43, 8.66, 46.44], [5.42, 5.99, 46.44], [2.71, 6.0, 46.44], [1.35, 10.0, 46.24], [4.07, 7.33, 44.54], [1.35, 10.0, 44.47], [4.07, 7.33, 42.78], [2.71, 8.67, 42.58], [5.43, 8.66, 42.58], [5.42, 5.99, 42.57], [2.71, 6.0, 42.58], [1.35, 10.0, 42.37], [4.07, 7.33, 40.68], [1.35, 10.0, 40.61], [4.07, 7.33, 38.91], [2.71, 8.67, 38.71], [5.43, 8.66, 38.71], [5.42, 5.99, 38.71], [2.71, 6.0, 38.71], [1.36, 10.01, 38.44], [4.03, 7.4, 36.7], [1.4, 9.97, 36.65], [4.14, 7.35, 34.99], [2.73, 8.65, 34.48], [5.39, 8.64, 34.62], [5.36, 6.0, 34.71], [2.69, 6.04, 34.66], [1.44, 10.03, 34.44], [1.14, 10.13, 32.69]], "relaxed_positions_A": [[0.94, 2.16, 7.77], [4.78, 3.75, 7.87], [2.17, 7.3, 9.5], [0.29, 0.52, 9.3], [2.77, 2.9, 9.19], [0.44, 5.46, 9.23], [1.47, 4.04, 10.74], [4.15, 6.57, 10.47], [3.93, 1.32, 10.49], [1.31, 9.34, 10.41], [5.41, 2.62, 11.86], [2.79, 5.4, 12.01], [5.35, 8.05, 11.82], [2.68, 10.64, 11.86], [4.05, 9.35, 13.22], [1.36, 1.3, 13.24], [1.3, 6.75, 13.24], [4.11, 3.99, 13.29], [2.72, 8.01, 14.6], [0.0, 0.0, 14.6], [2.72, 2.67, 14.6], [0.0, 5.34, 14.6], [1.36, 4.01, 15.94], [4.1, 6.68, 15.96], [4.05, 1.34, 15.96], [1.36, 9.35, 15.98], [0.0, 2.67, 17.32], [2.72, 5.34, 17.32], [0.0, 8.01, 17.32], [2.72, 0.0, 17.32], [4.07, 9.35, 18.65], [1.38, 1.34, 18.68], [1.34, 6.68, 18.68], [4.07, 4.01, 18.7], [2.72, 8.01, 20.03], [0.0, 0.0, 20.03], [2.72, 2.67, 20.03], [0.0, 5.34, 20.03], [1.36, 4.01, 21.37], [4.1, 6.68, 21.39], [4.05, 1.34, 21.39], [1.36, 9.35, 21.42], [0.0, 2.67, 22.75], [2.72, 5.34, 22.75], [0.0, 8.01, 22.75], [2.72, 0.0, 22.75], [4.07, 9.35, 24.09], [1.38, 1.34, 24.11], [1.34, 6.68, 24.11], [4.07, 4.01, 24.13], [2.72, 8.01, 25.47], [0.0, 0.0, 25.47], [2.72, 2.67, 25.47], [0.0, 5.34, 25.47], [1.31, 3.98, 26.77], [4.14, 6.76, 26.83], [4.07, 1.3, 26.84], [1.41, 9.36, 26.87], [0.04, 2.6, 28.21], [2.6, 5.43, 28.01], [0.07, 8.08, 28.25], [2.79, 10.63, 28.25], [4.2, 9.39, 29.73], [1.45, 1.25, 29.59], [1.24, 6.58, 29.56], [3.95, 4.06, 29.25], [3.11, 7.49, 30.55], [0.13, 0.21, 31.26], [2.74, 2.8, 30.74], [4.85, 5.6, 30.74], [0.63, 3.8, 31.73], [4.5, 2.18, 32.23], [4.06, 2.02, 56.21], [4.2, 2.01, 54.52], [2.68, 3.37, 54.27], [0.03, 3.38, 54.32], [0.03, 0.64, 54.33], [2.68, 0.67, 54.27], [1.46, 4.68, 53.92], [4.09, 2.01, 52.26], [1.38, 4.68, 52.2], [4.09, 2.01, 50.49], [2.73, 3.35, 50.28], [5.45, 3.35, 50.29], [5.44, 0.67, 50.28], [2.73, 0.68, 50.28], [1.37, 4.68, 50.08], [4.09, 2.01, 48.39], [1.38, 4.68, 48.31], [4.09, 2.01, 46.62], [2.73, 3.35, 46.42], [5.45, 3.35, 46.42], [5.44, 0.67, 46.42], [2.73, 0.68, 46.42], [1.37, 4.68, 46.22], [4.09, 2.01, 44.52], [1.38, 4.68, 44.45], [4.09, 2.01, 42.76], [2.73, 3.35, 42.55], [5.45, 3.35, 42.56], [5.44, 0.67, 42.55], [2.73, 0.68, 42.55], [1.37, 4.68, 42.35], [4.09, 2.01, 40.66], [1.38, 4.68, 40.58], [4.09, 2.01, 38.89], [2.73, 3.35, 38.69], [5.45, 3.35, 38.69], [5.44, 0.67, 38.69], [2.73, 0.68, 38.69], [1.38, 4.69, 38.64], [4.05, 1.95, 36.78], [1.39, 4.76, 36.72], [4.1, 2.0, 35.04], [2.76, 3.36, 34.84], [0.03, 3.35, 34.9], [0.03, 0.68, 34.77], [2.75, 0.69, 34.61], [1.39, 4.69, 34.91], [1.34, 4.49, 32.91], [4.06, 7.36, 56.21], [4.2, 7.35, 54.52], [2.68, 8.71, 54.27], [0.03, 8.72, 54.32], [0.03, 5.98, 54.33], [2.68, 6.01, 54.27], [1.46, 10.02, 53.92], [4.09, 7.36, 52.26], [1.38, 10.02, 52.2], [4.09, 7.35, 50.49], [2.73, 8.69, 50.28], [5.45, 8.69, 50.29], [5.44, 6.01, 50.28], [2.73, 6.02, 50.28], [1.37, 10.02, 50.08], [4.09, 7.35, 48.39], [1.38, 10.02, 48.31], [4.09, 7.35, 46.62], [2.73, 8.69, 46.42], [5.45, 8.69, 46.42], [5.44, 6.01, 46.42], [2.73, 6.02, 46.42], [1.37, 10.02, 46.22], [4.09, 7.35, 44.52], [1.38, 10.02, 44.45], [4.09, 7.35, 42.76], [2.73, 8.69, 42.55], [5.45, 8.69, 42.56], [5.44, 6.01, 42.55], [2.73, 6.02, 42.55], [1.37, 10.02, 42.35], [4.09, 7.35, 40.66], [1.38, 10.02, 40.58], [4.09, 7.35, 38.89], [2.73, 8.69, 38.69], [5.45, 8.69, 38.69], [5.44, 6.01, 38.69], [2.73, 6.02, 38.69], [1.38, 10.03, 38.44], [4.05, 7.37, 36.76], [1.41, 10.0, 36.65], [4.1, 7.37, 35.04], [2.77, 8.67, 34.55], [5.43, 8.66, 34.69], [5.41, 6.03, 34.7], [2.74, 6.05, 34.67], [1.37, 10.03, 34.48], [1.17, 10.09, 32.7]], "largest_force_eV_per_A": 0.1}, "notes_on_the_results": {"known_limit": "Our DFT code often warns that a k-mesh, which is shifted off Γ, lacks the crystal's symmetry. For 107 bulk crystals with that warning, the HSE06 gaps were within 0.1 eV of VASP's. Its effect on the slabs is untested. ", "warnings": ["ZnGeP₂'s bare levels, and so the dipole, are those of its partly filled plane, and may be far from a real surface's. So may the line-up, where the crystals hardly bond.", "The slab of WO₃ carries a field, by which its levels are put 0.33 eV lower at the interface than in its middle. The values are less sure for that.", "WO₃'s bare levels, and so the dipole, are those of its partly filled plane, and may be far from a real surface's. So may the line-up, where the crystals hardly bond.", "The joined cell has next to no gap in r²SCAN, so the offsets depend on how the states there are filled."]}, "run_times": ["structure search with the learned potential PET-MAD and D3 (168 atoms): 528 s on 16 vCPUs (AMD EPYC).", "r²SCAN+rVV10 potentials and edges of a bulk crystal in our DFT code, 2 runs (8 atoms): 5 to 8 s each on 16 vCPUs (AMD EPYC, Intel Xeon).", "HSE06 band edges of a bulk crystal in our DFT code, 2 runs (8 atoms): 5 to 21 s each on 16 vCPUs (AMD EPYC).", "r²SCAN+rVV10 relaxation of a slab in our DFT code, 5 runs (72 to 168 atoms): 127 to 2,466 s each on 16 vCPUs (Intel Xeon).", "r²SCAN+rVV10 single point of a slab in our DFT code, 5 runs (72 to 168 atoms): 53 to 261 s each on 16 vCPUs (Intel Xeon)."]}